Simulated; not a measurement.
{"property": "how strain changes a point defect's energies", "host": "In0.5Ga0.5As ordered in (001) planes", "formula": "InGaAs2", "defect": "Sb on a site of Ga", "symbol": "Sb_Ga", "method": "Plane-wave PAW DFT, in a supercell of 256 sites with one k-point away from Γ, Gaussian smearing of 0.01 eV and no symmetry, at 0 K and without vibrations, dispersion or spin–orbit coupling. Each charge starts from its own lowest site, structure and spin, which a search of many sites, rebonded shapes and random moves had found in r²SCAN and HSE06, without strain. HSE06 relaxed the atoms to 0.005 eV/Å without strain, and to 0.01 at each strain of the series. DD-r²SCAN and r²SCAN each moved the atoms again, without strain. Each method has its own lattice and elastic constants, and its cutoff's middle is 390 eV in HSE06, 450 eV in DD-r²SCAN and 450 eV in r²SCAN. DD-r²SCAN is a dielectric-dependent global hybrid on r²SCAN, whose 8.0% of exact exchange is the inverse of r²SCAN's optical permittivity. Each relaxed cell was searched for lower electronic states, with an open shell's net spin held. A strained one starts from the unstrained structure and magnetic order, so another form may come lower under strain. Dipoles come from the stress less the perfect supercell's, averaged over the defect's own symmetry. Charged formation energies have Kumagai and Oba's correction, with r²SCAN's static permittivity and its slope in the strain. Their dipoles take the band edge's own slope, in place of the program's estimated offset.", "known_error": "Against measurements, and as a share of their mean size, HSE06 missed the volumes of 12 dopants in Si, Ge, GaAs and diamond by 20% on average, the pressure shifts of 16 levels in Si, Ge, GaAs and InP by 19%, and the traceless dipoles of 6 defects in Si and diamond by 26%, with every clear sign right. Most of those levels' shifts are largely the band's own. No other host was checked, and so no oxide or nitride.", "definitions": "Strain and stress are positive in tension. The conventional cell's a lies along x and its b in the plane of x and y, and tensors are listed as xx, yy, zz, yz, xz and xy. The elastic dipole is minus the formation energy's slope in the strain, with the atoms' chemical potentials fixed. The relaxation volume is that energy's slope in the pressure, where 1 Å³ is 6.24 meV/GPa. It's the crystal's change of volume at a fixed number of sites. An atom's listed neighbours are only its nearest, and may leave out bonds that are over about a tenth longer. This ordered cell's [1 0 0] is zinc blende's [1 1 0]. A charged defect's values depend on where its electrons go, and have the Fermi level tied to the valence band's top unless they name the conduction band. Where a strain splits either edge, dipoles and slopes take its mean, while the series takes the highest valence state and the lowest conduction one. Under biaxial strain the crystal is a film on the named plane with a free face, and under uniaxial stress a bar along the named direction with free sides, both by linear elasticity. The values hold only for the printed form and its copies under the host's symmetry. Any form on an unlike site or along an unlike bond wasn't strained, though it can lie close in energy and have slopes of the other sign.", "notes": [], "host_crystal": {"space_group": "P-4m2", "a_b_c_Å": {"HSE06": [4.16, 4.16, 5.926], "DD-r²SCAN": [4.144, 4.144, 5.91], "r²SCAN": [4.153, 4.153, 5.922]}, "volume_per_atom_Å3": {"HSE06": 25.64, "DD-r²SCAN": 25.38, "r²SCAN": 25.54}, "bulk_modulus_GPa": {"HSE06": 64, "DD-r²SCAN": 66, "r²SCAN": 64}, "elastic_constants_in_HSE06_GPa": {"C11": 119, "C12": 24, "C13": 47, "C33": 100, "C44": 47, "C66": 25}, "band_gap_eV": {"HSE06": 0.61, "DD-r²SCAN": 0.67, "r²SCAN": 0.3}, "gap_under_pressure_meV_per_GPa": {"HSE06": 103.9, "DD-r²SCAN": 99.5, "r²SCAN": 96.0}, "dipole_to_add_per_unit_charge_for_the_conduction_band_in_HSE06_eV": [5.9, 5.9, 8.3, 0.0, 0.0, 0.0]}, "states": [{"charge": 2, "net_spin_μB": 0, "structure_in_HSE06": {"point_group_within_0.04_Å": "-42m", "in_words": "One Sb has 4 As at 2.63 Å, and lies on a site of Ga, which in the perfect crystal has 4 neighbours at a mean 2.49 Å.", "nearest_atoms_Å": ["Sb 0.00 0.00 0.00", "As 2.19 0.00 -1.45", "As 0.00 -2.19 1.46", "As -2.19 0.00 -1.46", "As 0.00 2.19 1.46"]}, "Bader_charges_and_volumes_in_HSE06": "Sb +0.56 e and 28.1 Å³; the perfect host's As -0.83 e and 31.3 Å³; the perfect host's Ga +0.83 e and 17.1 Å³; the perfect host's In +0.84 e and 22.9 Å³", "elastic_dipole_eV": {"HSE06": [8.9, 8.9, 3.8, 0.0, 0.0, 0.0], "DD-r²SCAN": [9.3, 9.3, 4.2, 0.0, 0.0, 0.0], "r²SCAN": [9.3, 9.3, 4.3, 0.0, 0.0, 0.0]}, "relaxation_volume_Å3": {"HSE06": 18.2, "DD-r²SCAN": 18.6, "r²SCAN": 19.4}, "relaxation_volume_with_the_Fermi_level_at_the_conduction_band_Å3": {"HSE06": 51.5, "DD-r²SCAN": 50.5, "r²SCAN": 50.2}, "slopes_of_the_formation_energy": {"meV_per_%_of_biaxial_strain": {"(0 0 1)": {"HSE06": -141, "DD-r²SCAN": -146, "r²SCAN": -145}}, "meV_per_%_of_strain_under_uniaxial_stress": {"[1 0 0]": {"HSE06": -69, "DD-r²SCAN": -72, "r²SCAN": -71}}}}, {"charge": 1, "net_spin_μB": 1, "structure_in_HSE06": {"point_group_within_0.04_Å": "-42m", "in_words": "One Sb has 4 As at 2.71 Å, and lies on a site of Ga, which in the perfect crystal has 4 neighbours at a mean 2.49 Å. The largest moments, in μB, are 0.14 on As, 0.14 on As, 0.14 on As and 0.14 on As.", "nearest_atoms_Å": ["Sb 0.00 0.00 0.00", "As 2.27 0.00 -1.48", "As 0.00 -2.26 1.48", "As -2.27 0.00 -1.48", "As 0.00 2.26 1.48"]}, "Bader_charges_and_volumes_in_HSE06": "Sb +0.60 e and 29.1 Å³", "elastic_dipole_eV": {"HSE06": [9.0, 9.0, 5.6, 0.0, 0.0, 0.0], "DD-r²SCAN": [9.5, 9.5, 5.9, 0.0, 0.0, 0.0], "r²SCAN": [9.3, 9.3, 5.9, 0.0, 0.0, 0.0]}, "relaxation_volume_Å3": {"HSE06": 19.8, "DD-r²SCAN": 20.2, "r²SCAN": 20.7}, "relaxation_volume_with_the_Fermi_level_at_the_conduction_band_Å3": {"HSE06": 36.5, "DD-r²SCAN": 36.2, "r²SCAN": 36.1}, "slopes_of_the_formation_energy": {"meV_per_%_of_biaxial_strain": {"(0 0 1)": {"HSE06": -127, "DD-r²SCAN": -132, "r²SCAN": -130}}, "meV_per_%_of_strain_under_uniaxial_stress": {"[1 0 0]": {"HSE06": -62, "DD-r²SCAN": -65, "r²SCAN": -64}}}}], "levels": [{"transition": "(+2/+1)", "above_the_valence_band_eV": {"HSE06": 0.52, "DD-r²SCAN": 0.44, "r²SCAN": 0.24}, "growth_of_its_distance_from_the_valence_band_meV_per_GPa": {"HSE06": 10, "DD-r²SCAN": 10, "r²SCAN": 8}, "growth_of_its_distance_from_the_conduction_band_meV_per_GPa": {"HSE06": 94, "DD-r²SCAN": 89, "r²SCAN": 88}}], "agreement_of_the_methods": "Each of the defect's volumes and slopes has 3 methods. Of the 10 that aren't close to zero, they agree on every sign, and their range is a median 4% of the largest size. They agree on the order of the charges' volumes.", "series_in_HSE06": {"hydrostatic_pressure": {"volume_change_%": [-1.5, 0.0, 1.5], "pressure_GPa": [1.0, 0.0, -0.92], "band_gap_eV": [0.708, 0.608, 0.509], "charge_+2": {"change_in_formation_energy_meV": [110, 0, -107], "the_same_at_the_conduction_band_meV": [310, 0, -305], "mean_distance_from_Sb_to_its_4_nearest_As_Å": [2.619, 2.63, 2.641]}, "charge_+1": {"change_in_formation_energy_meV": [120, 0, -117], "the_same_at_the_conduction_band_meV": [221, 0, -216], "mean_distance_from_Sb_to_its_4_nearest_As_Å": [2.695, 2.706, 2.718]}, "(+2/+1)_above_the_valence_band_eV": [0.527, 0.517, 0.507]}, "biaxial_strain_on_(0 0 1)": {"strain_%": [-2.0, -1.0, 0.0, 1.0, 2.0], "stress_GPa": [-2.12, -1.02, 0.0, 0.96, 1.85], "volume_change_per_unit_strain": 1.05, "band_gap_eV": [0.675, 0.645, 0.608, 0.566, 0.484], "rise_of_the_valence_top_beyond_its_mean_slope_meV": [7, 2, 0, 1, 41], "what_spin–orbit_coupling_would_add_to_that_rise_meV": [1, 0, 0, 0, -10], "charge_+2": {"change_in_formation_energy_meV": [292, 143, 0, -139, -203], "the_same_at_the_conduction_band_meV": [427, 217, 0, -223, -451], "mean_distance_from_Sb_to_its_4_nearest_As_Å": [2.613, 2.622, 2.63, 2.638, 2.647]}, "charge_+1": {"change_in_formation_energy_meV": [255, 127, 0, -126, -216], "the_same_at_the_conduction_band_meV": [322, 164, 0, -168, -340], "mean_distance_from_Sb_to_its_4_nearest_As_Å": [2.689, 2.698, 2.706, 2.715, 2.723]}, "(+2/+1)_above_the_valence_band_eV": [0.48, 0.501, 0.517, 0.529, 0.504], "notes": ["At +2%, (+2/+1) lies in the conduction band, so the charge +1 isn't stable in the gap there, though the supercell holds it."]}, "uniaxial_stress_along_[1 0 0]": {"strain_%": [-1.0, 0.0, 1.0], "stress_GPa": [-0.99, 0.0, 0.95], "volume_change_per_unit_strain": 0.52, "band_gap_eV": [0.587, 0.608, 0.552], "rise_of_the_valence_top_beyond_its_mean_slope_meV": [39, 0, 36], "what_spin–orbit_coupling_would_add_to_that_rise_meV": [-29, 0, -25], "charge_+2": {"change_in_formation_energy_meV": [147, 0, 2], "the_same_at_the_conduction_band_meV": [105, 0, -110], "mean_distance_from_Sb_to_its_4_nearest_As_Å": [2.626, 2.63, 2.634]}, "charge_+1": {"change_in_formation_energy_meV": [89, 0, -42], "the_same_at_the_conduction_band_meV": [68, 0, -98], "mean_distance_from_Sb_to_its_4_nearest_As_Å": [2.701, 2.706, 2.709]}, "(+2/+1)_above_the_valence_band_eV": [0.459, 0.517, 0.473]}}, "run_times": ["HSE06 relaxation and search for lower states of the perfect supercell, in the DFT code (256 atoms): 104 s on one H200.", "HSE06 relaxation and search for lower states, in the DFT code, 2 runs (256 atoms): 104 to 156 s each on one H100.", "HSE06 relaxations and searches for lower states under strain of the perfect supercell, in the DFT code, 3 runs (256 atoms): 194 to 353 s each on one H200.", "HSE06 relaxations and searches for lower states under strain, in the DFT code, 2 runs (256 atoms): 740 to 760 s each on one H100.", "DD-r²SCAN relaxation and search for lower states of the perfect supercell, in the DFT code (256 atoms): 133 s on one H200.", "DD-r²SCAN relaxation and search for lower states, in the DFT code, 2 runs (256 atoms): 127 to 194 s each on one H100.", "r²SCAN relaxation and search for lower states of the perfect supercell, in the DFT code (256 atoms): 312 s on 32 vCPUs (AMD EPYC).", "r²SCAN relaxation and search for lower states, in the DFT code, 2 runs (256 atoms): 531 to 1,828 s each on 32 vCPUs (AMD EPYC 9755)."]}